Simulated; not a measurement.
{"series": "Paramagnetic pairs with an interstitial Cu in α-Al₂O₃, at the charge +3", "what_changes": "its partner (a small v is a vacancy)", "about": "These values are gathered from the members' own records, and the series may have further members that aren't given here. A pair of members is compared in the methods that have both. The methods disagree on it if two put it in opposite orders, each by more than any stated margin, and it's otherwise too close to tell if one is within that margin. Signs are counted likewise. A percentage is null where the mean size is within the margin. Agreement between methods doesn't show that they're right.", "quantities": [{"quantity": "the principal hyperfine coupling of ²⁷Al, for the shell and along the axis where it's largest in HSE06, in MHz", "methods_and_checks": ["These are calculated by DFT in VASP, in HSE06, a dielectric-dependent PBE0, r²SCAN and PBEsol, all at HSE06's static structure, with no spin–orbit coupling. Even in the hybrids, a small isotropic part can be off by tens of per cent or more for that reason, as each record's tests on radicals show. Each cell has one k-point. For the same spin density a coupling goes as 1/S. Against measured couplings, HSE06's median error in size was 7% for nuclei other than transition-metal guests' own, which passed our check, and 39% for those, which missed it: d³ and d⁵ ions were too small, and the d⁷ and d⁸ ions of Co, Ni and Cu too large."], "members": [{"member": "Ca_Al, S = 3/2", "note": "another state is close; the PAW file's error in its metal's a is large", "HSE06": -7.85, "DD-PBE0": -8.64, "r²SCAN": -6.32, "PBEsol": -5.18}, {"member": "Ga_Al, S = 1", "note": "the PAW file's error in its metal's a is large", "HSE06": -6.54, "DD-PBE0": -6.91, "r²SCAN": -5.47, "PBEsol": -5.4}, {"member": "La_Al, S = 1", "note": "the PAW file's error in its metal's a is large", "HSE06": -6.72, "DD-PBE0": -7.12, "r²SCAN": -5.62, "PBEsol": -5.54}, {"member": "N_O, S = 3/2", "note": "another state is close; the PAW file's error in its metal's a is large", "HSE06": -11.2, "DD-PBE0": -11.8, "r²SCAN": -10.3, "PBEsol": -9.02}], "agreement": {"margin": 1.0, "all methods": {"on_each_member's_sign": {"agree": 4, "disagree": 0}, "on_each_pair's_order": {"agree": 3, "disagree": 0, "too_close_to_tell": 3}}, "DD-PBE0 against HSE06": {"on_each_member's_sign": {"agree": 4, "disagree": 0}, "on_each_pair's_order": {"agree": 5, "disagree": 0, "too_close_to_tell": 1}, "mean_difference": -0.54, "mean_absolute_difference_as_percent_of_the_mean_size": 6.7, "mean_absolute_difference_in_changes_between_members_as_percent_of_their_mean_size": 9.7}, "r²SCAN against HSE06": {"on_each_member's_sign": {"agree": 4, "disagree": 0}, "on_each_pair's_order": {"agree": 3, "disagree": 0, "too_close_to_tell": 3}, "mean_difference": 1.15, "mean_absolute_difference_as_percent_of_the_mean_size": 14.2, "mean_absolute_difference_in_changes_between_members_as_percent_of_their_mean_size": 12.7}, "PBEsol against HSE06": {"on_each_member's_sign": {"agree": 4, "disagree": 0}, "on_each_pair's_order": {"agree": 3, "disagree": 0, "too_close_to_tell": 3}, "mean_difference": 1.79, "mean_absolute_difference_as_percent_of_the_mean_size": 22.2, "mean_absolute_difference_in_changes_between_members_as_percent_of_their_mean_size": 37.0}}}, {"quantity": "the principal hyperfine coupling of ¹⁷O, for the shell and along the axis where it's largest in HSE06, in MHz", "methods_and_checks": ["These are calculated by DFT in VASP, in HSE06, a dielectric-dependent PBE0, r²SCAN and PBEsol, all at HSE06's static structure, with no spin–orbit coupling. Even in the hybrids, a small isotropic part can be off by tens of per cent or more for that reason, as each record's tests on radicals show. Each cell has one k-point. For the same spin density a coupling goes as 1/S. Against measured couplings, HSE06's median error in size was 7% for nuclei other than transition-metal guests' own, which passed our check, and 39% for those, which missed it: d³ and d⁵ ions were too small, and the d⁷ and d⁸ ions of Co, Ni and Cu too large."], "members": [{"member": "Ca_Al, S = 3/2", "note": "another state is close; the PAW file's error in its metal's a is large", "HSE06": -78.0, "DD-PBE0": -82.1, "r²SCAN": -80.9, "PBEsol": -59.1}, {"member": "Ga_Al, S = 1", "note": "the PAW file's error in its metal's a is large", "HSE06": -49.4, "DD-PBE0": -50.4, "r²SCAN": -52.6, "PBEsol": -44.5}, {"member": "La_Al, S = 1", "note": "the PAW file's error in its metal's a is large", "HSE06": -53.7, "DD-PBE0": -54.9, "r²SCAN": -56.8, "PBEsol": -47.4}, {"member": "N_O, S = 3/2", "note": "another state is close; the PAW file's error in its metal's a is large", "HSE06": -35.5, "DD-PBE0": -35.9, "r²SCAN": -38.1, "PBEsol": -32.6}], "agreement": {"margin": 1.0, "all methods": {"on_each_member's_sign": {"agree": 4, "disagree": 0}, "on_each_pair's_order": {"agree": 6, "disagree": 0}}, "DD-PBE0 against HSE06": {"on_each_member's_sign": {"agree": 4, "disagree": 0}, "on_each_pair's_order": {"agree": 6, "disagree": 0}, "mean_difference": -1.67, "mean_absolute_difference_as_percent_of_the_mean_size": 3.1, "mean_absolute_difference_in_changes_between_members_as_percent_of_their_mean_size": 8.6}, "r²SCAN against HSE06": {"on_each_member's_sign": {"agree": 4, "disagree": 0}, "on_each_pair's_order": {"agree": 6, "disagree": 0}, "mean_difference": -2.95, "mean_absolute_difference_as_percent_of_the_mean_size": 5.4, "mean_absolute_difference_in_changes_between_members_as_percent_of_their_mean_size": 1.5}, "PBEsol against HSE06": {"on_each_member's_sign": {"agree": 4, "disagree": 0}, "on_each_pair's_order": {"agree": 6, "disagree": 0}, "mean_difference": 8.25, "mean_absolute_difference_as_percent_of_the_mean_size": 15.2, "mean_absolute_difference_in_changes_between_members_as_percent_of_their_mean_size": 37.5}}}]}